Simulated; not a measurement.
{"film": "amorphous In–Zn oxide (In:Zn = 2:1)", "defect": "an oxygen vacancy", "series": "Oxygen vacancies in amorphous In–Zn oxide (In:Zn = 2:1), from site to site", "method": "Plane-wave PAW DFT in our DFT code, at the one k-point (¼, ¼, ¼) and at the film's own fixed lattice. r²SCAN found the structures, with the middle of a smooth cutoff at 330 eV in the searches and then at 540 eV. HSE06, DD-PBE0 and HISS are single points at those structures, at 510 eV. DD-PBE0 has 1/ε∞ = 0.246 of exact exchange, by the film's calculated ε∞, and HISS is a double range-separated hybrid. An even number of electrons was relaxed without spin, and then tested for a lower magnetic state in r²SCAN, but in the hybrids only at saddles with a narrow gap. \"HSE06, relaxed\" is no single point, but has each structure converged again in HSE06. At each charge DFT relaxed starting structures about the site, and for a full shell that stayed there a learned potential proposed more. The lowest form at the site was taken, which needn't be the lowest in the cell. Where hops were searched, it then settled, step by step, into any lower minimum that it reaches with its electrons kept, either over less than 0.2 eV or, if that minimum is no hop away, by a way no higher than its lowest hop. Values are for the settled form unless they say otherwise. A vacancy lies at that O site of the perfect film which is left over when all O are matched to those by the least movement, so it can move while trapped electrons stay on some of the same metals. An ionised one often settles at another site, and its main level then includes that move. Annealing, which wasn't done, would let an ionised one find lower sites and the glass close up further about it, and so raise its levels. A hop moves an O or H by over 1.5 Å to another site, or changes what an H is bonded to. It keeps any trapped electrons at every minimum and saddle on its way, and in r²SCAN has a barrier back of at least 0.15 eV. Its barrier is r²SCAN's highest saddle over the start, with no zero-point energy or correction for images. Where it has several, those within 0.1 eV of that one were tested too, and some lower ones, as where its prefactor is large. Its rate adds the waiting time over any of them that lengthens the wait by a quarter or more in some method. An untested one may still be the slowest. A rate is along that one way, and counts no time in any minimum but the start. A hop's end may fall further. A single hop may be undone, so these aren't the activation energies of diffusion. Climbing-image nudged elastic bands (NEBs) ran towards the likeliest neighbouring minima. A saddle was sought at each hump, and any that converged was relaxed down both sides, until saddles, or NEBs with no hump, joined the two ends, or a few rounds had run. The lowest hops found are given, with each sort of end in turn. Rates are from harmonic transition-state theory with quantum modes and no thermal expansion, times Skodje and Truhlar's tunnelling factor for a parabolic barrier. A prefactor is one saddle's rate divided by exp(−barrier/kT), so it includes the zero-point energy, which the barrier leaves out. Every method's rate has r²SCAN's prefactor, in which any other mode within 15 cm⁻¹ of zero counts as 15. The modes are the whole cell's, at the lower cutoff. Structures and charges are r²SCAN's. In, Ga and Zn count as bonded to O within 2.65, 2.35 and 2.5 Å, and to H within 2.45, 2.2 and 2.25. A bond to O is broken or made if it passes that by 0.15 Å on both sides. Coordinates are in Å from the O, the vacant site, the H or the middle of two H.", "film's_making": "The film is modelled by 8 cubic, periodic and stoichiometric cells of 168 atoms, with no surface and no hydrogen of their own. A learned potential cooled each from a melt, at 30 K/ps from 1,900 to 700 K, at no pressure. Most compositions were cooled more slowly, but those like this one then tend to crystallise. r²SCAN relaxed the cells to zero pressure, though a cube keeps a shear stress of about 1 GPa, and aged them: it put a vacancy (neutral, and +2) or a proton at each O, or a hydride beside each metal atom, relaxed, undid that and relaxed again, and kept any form that was over 0.04 eV lower with no O–O or metal–metal bond. A wider search can still find lower ones. A sputtered or ALD film isn't made so, and its structure may differ.", "known_errors": "At 34 sites r²SCAN's search was repeated with twice the effort and another seed. Of their 50 lowest barriers, 37 stayed within 0.05 eV. The rest moved by a median of 24%, and three several-fold, mostly as the defect began in another form. At the full cutoff and with opposite finite differences, 12 hops' r²SCAN prefactors moved by 0.08 of a decade (root mean square; 20%), but the harmonic approximation itself wasn't tested. Converged again in cells eight times as large, in r²SCAN at the lower cutoff, 61 barriers moved by 0.10 eV (root mean square; 12% of their mean), and most where the defect rearranges the film widely. Nine more had saddles whose filled level lay over r²SCAN's conduction edge or within 0.3 eV of it, and at least four of those ionised. Even with their electrons kept at the defect, the nine fell by 25% on average (17% in HSE06 at those structures), and two by over 75%. At the same structures, 31 r²SCAN barriers differed in VASP by 0.05 eV (root mean square; 6%). Against the RPA at the same structures, 36 barriers of defects with H were on average 12% lower in r²SCAN, and 7 to 8% in HSE06 and DD-PBE0, while HISS's scattered by 12%. For 24 of bare vacancies, the root mean square difference was 5% in HSE06 and DD-PBE0, 10% in r²SCAN and 14% in HISS. ", "lab_check": "We found no measured barrier or rate that is known to be this defect's, so these values are unchecked. Models of films' anneals and transistors' drift that were built on like calculations have missed their tests against measurements.", "cell": {"atoms": "In48 Zn24 O96", "side_Å": 13.0, "film's_density_g/cm³": 6.48}, "site": "cell 2, site 93 (In4), an O that was chosen at random, apart from its cell's others", "charges": [{"charge": "+2", "start": {"vacant_O_site_in_the_perfect_film,_which_isn't_the_chosen_one": {"its_metals_(and_how_many_O_each_has)": "In at 2.12 Å (5 O), In at 2.16 Å (6 O), In at 2.18 Å (5 O), In at 2.24 Å (5 O)", "Bader_charge_e": -1.28, "electron's_potential_energy_over_the_mean_at_O_eV": -0.29}}, "search": "20 relaxations at neighbouring places, 32 NEBs and 31 saddles, after pooling with another search in this cell", "hops": [{"hop": "the vacancy moves", "saddles_on_the_way": 3, "at_the_highest": "a rearrangement on the way", "film's_change": {"furthest_move": "O by 2.30 Å", "move_over_0.5_Å": "12 O and 2 Zn", "bonds_broken": "8 In–O and 4 Zn–O", "bonds_made": "7 In–O and 2 Zn–O"}, "saddle": {"its_unstable_mode_moves_most": "O", "moving_O's_metals": "In at 2.04 Å (5 O), In at 2.08 Å (6 O)", "atoms_within_3.5_Å_of_the_moving_O_xyz": "O 0.00 0.00 0.00; In 0.39 1.99 -0.26; In -1.02 -1.63 -0.79; In 1.11 -0.23 -2.51; O 1.18 -2.00 -1.56; O -1.63 2.25 0.39; O -0.79 -2.72 0.95; O 0.65 1.82 -2.37; In -3.01 0.51 0.48; O -0.86 -1.02 -2.88; O 2.06 2.14 1.11; In -0.74 -0.47 3.06; O -2.56 -0.70 2.13; O -3.13 -1.01 -0.94", "imaginary_wavenumber_cm⁻¹": 126}, "end": {"metals_about_the_emptied_site": "In4"}, "end_over_the_start_eV": {"r²SCAN": 0.05, "HSE06": 0.08, "DD-PBE0": 0.08, "HISS": 0.07, "HSE06, relaxed": 0.07}, "barrier_eV": {"r²SCAN": 0.56, "HSE06": 0.46, "DD-PBE0": 0.47, "HISS": 0.28, "HSE06, relaxed": 0.48}, "barrier's_range_across_methods": {"eV": 0.28, "percent_of_their_mean": 62}, "zero-point_change_eV": 0.06, "other_saddles_that_slow_it": [{"over_r²SCAN's_highest_eV": {"r²SCAN": -0.12, "HSE06": 0.09, "DD-PBE0": 0.08, "HISS": 0.38}, "imaginary_wavenumber_cm⁻¹": 71, "zero-point_change_eV": -0.03, "prefactor_THz": {"100 °C": 6.5, "250 °C": 6.0, "400 °C": 5.7}}], "rates": {"100 °C": {"prefactor_THz": 0.031, "log10_of_the_rate_per_second": {"r²SCAN": 2.9, "HSE06": 4.2, "DD-PBE0": 4.2, "HISS": 3.9, "HSE06, relaxed": 4.0}, "range_in_decades": 1.2}, "250 °C": {"prefactor_THz": 0.04, "log10_of_the_rate_per_second": {"r²SCAN": 5.2, "HSE06": 6.1, "DD-PBE0": 6.1, "HISS": 6.4, "HSE06, relaxed": 6.0}, "range_in_decades": 1.2}, "400 °C": {"prefactor_THz": 0.045, "log10_of_the_rate_per_second": {"r²SCAN": 6.5, "HSE06": 7.2, "DD-PBE0": 7.2, "HISS": 7.7, "HSE06, relaxed": 7.1}, "range_in_decades": 1.3}}, "notes": ["Its rates count the other saddle given too, while the barrier and the prefactor beside them are those of r²SCAN's highest alone. A height over it is from single points at both saddles, as the search left them, with spin tested only at a narrow gap. Relaxed HSE06 takes HSE06's."]}, {"hop": "the vacancy moves", "saddles_on_the_way": 1, "at_the_highest": "a rearrangement on the way", "film's_change": {"furthest_move": "O by 1.81 Å", "move_over_0.5_Å": "9 O and 2 Zn", "bonds_broken": "4 In–O and 3 Zn–O", "bonds_made": "5 In–O and 1 Zn–O"}, "saddle": {"its_unstable_mode_moves_most": "Zn", "moving_O's_metals": "In at 2.19 Å (6 O), In at 2.21 Å (6 O), In at 2.22 Å (6 O)", "atoms_within_3.5_Å_of_the_moving_O_xyz": "O 0.00 0.00 0.00; In -0.03 1.34 -1.73; In 0.50 -2.16 -0.06; In 2.05 0.51 0.69; Zn -2.49 -0.26 -0.42; O -2.05 1.53 -0.85; O 2.09 1.01 -1.53; O 1.82 -1.47 1.56; Zn -1.58 2.56 0.73; O 2.12 -1.88 -1.31; O -0.89 -2.93 1.29; O -0.14 -0.08 -3.34", "imaginary_wavenumber_cm⁻¹": 49}, "end": {"metals_about_the_emptied_site": "InZn2"}, "end_over_the_start_eV": {"r²SCAN": -0.01, "HSE06": 0.07, "DD-PBE0": 0.06, "HISS": 0.08, "HSE06, relaxed": 0.08}, "barrier_eV": {"r²SCAN": 0.73, "HSE06": 0.79, "DD-PBE0": 0.79, "HISS": 0.86, "HSE06, relaxed": 0.81}, "barrier's_range_across_methods": {"eV": 0.14, "percent_of_their_mean": 17}, "zero-point_change_eV": -0.03, "rates": {"100 °C": {"prefactor_THz": 7.6, "log10_of_the_rate_per_second": {"r²SCAN": 3.1, "HSE06": 2.1, "DD-PBE0": 2.2, "HISS": 1.2, "HSE06, relaxed": 1.9}, "range_in_decades": 1.9}, "250 °C": {"prefactor_THz": 7.0, "log10_of_the_rate_per_second": {"r²SCAN": 5.8, "HSE06": 5.2, "DD-PBE0": 5.2, "HISS": 4.5, "HSE06, relaxed": 5.0}, "range_in_decades": 1.3}, "400 °C": {"prefactor_THz": 6.8, "log10_of_the_rate_per_second": {"r²SCAN": 7.4, "HSE06": 6.9, "DD-PBE0": 6.9, "HISS": 6.4, "HSE06, relaxed": 6.7}, "range_in_decades": 1.0}}}, {"hop": "the vacancy moves", "saddles_on_the_way": 3, "film's_change": {"furthest_move": "O by 2.11 Å", "move_over_0.5_Å": "12 O, 3 In and 1 Zn", "bonds_broken": "8 In–O and 2 Zn–O", "bonds_made": "8 In–O and 1 Zn–O"}, "saddle": {"its_unstable_mode_moves_most": "O", "moving_O's_metals": "In at 2.07 Å (5 O), In at 2.08 Å (6 O), In at 2.45 Å (5 O)", "atoms_within_3.5_Å_of_the_moving_O_xyz": "O 0.00 0.00 0.00; In 0.65 1.97 0.07; In -0.78 -1.86 -0.51; In 1.11 -0.26 -2.17; In -2.53 0.41 0.75; O -1.31 2.29 0.79; O 1.50 -2.06 -1.31; O 0.87 1.83 -2.04; O -0.72 -1.17 -2.60; O -2.83 -1.18 -0.57; O -0.48 -2.91 1.22; O 2.22 2.04 1.46; O -2.20 -0.84 2.40", "imaginary_wavenumber_cm⁻¹": 109}, "end": {"metals_about_the_emptied_site": "In3Zn"}, "end_over_the_start_eV": {"r²SCAN": 0.62, "HSE06": 0.52, "DD-PBE0": 0.52, "HISS": 0.4, "HSE06, relaxed": 0.52}, "barrier_eV": {"r²SCAN": 0.84, "HSE06": 0.6, "DD-PBE0": 0.61, "HISS": 0.25, "HSE06, relaxed": 0.61}, "barrier's_range_across_methods": {"eV": 0.59, "percent_of_their_mean": 101}, "zero-point_change_eV": 0.1, "other_saddles_that_slow_it": [{"over_r²SCAN's_highest_eV": {"r²SCAN": -0.05, "HSE06": 0.02, "DD-PBE0": 0.01, "HISS": 0.18}, "imaginary_wavenumber_cm⁻¹": 67, "zero-point_change_eV": 0.07, "prefactor_THz": {"100 °C": 0.15, "250 °C": 0.2, "400 °C": 0.23}}], "rates": {"100 °C": {"prefactor_THz": 0.052, "log10_of_the_rate_per_second": {"r²SCAN": -0.6, "HSE06": 2.4, "DD-PBE0": 2.3, "HISS": 5.4, "HSE06, relaxed": 2.2}, "range_in_decades": 6.0}, "250 °C": {"prefactor_THz": 0.084, "log10_of_the_rate_per_second": {"r²SCAN": 2.8, "HSE06": 5.0, "DD-PBE0": 4.9, "HISS": 7.2, "HSE06, relaxed": 4.8}, "range_in_decades": 4.4}, "400 °C": {"prefactor_THz": 0.1, "log10_of_the_rate_per_second": {"r²SCAN": 4.7, "HSE06": 6.3, "DD-PBE0": 6.3, "HISS": 8.1, "HSE06, relaxed": 6.2}, "range_in_decades": 3.4}}, "notes": ["In HISS there is little or no barrier back, so the end wouldn't last.", "Its rates count the other saddle given too, while the barrier and the prefactor beside them are those of r²SCAN's highest alone. A height over it is from single points at both saddles, as the search left them, with spin tested only at a narrow gap. Relaxed HSE06 takes HSE06's."]}]}], "note_on_the_runs": "A run of rough relaxations has up to four, with the time of all and the steps of the longest.", "run_times": ["rough r²SCAN relaxations of a search, in our DFT code, 7 runs (167 atoms): 300 to 994 s each on 4 vCPUs (AMD EPYC, AMD EPYC 9755, Intel Xeon).", "rough r²SCAN bands, with their saddles and descents, in our DFT code, 32 runs (167 atoms): 78 to 1,616 s each on 8 vCPUs (AMD EPYC, AMD EPYC 9755, Intel Xeon).", "a rough r²SCAN saddle and its descents, in our DFT code, 4 runs (167 atoms): 289 to 627 s each on 4 vCPUs (AMD EPYC, AMD EPYC 9755).", "r²SCAN saddle search and single point, in our DFT code, 3 runs (167 atoms): 341 to 477 s each on 8 vCPUs (AMD EPYC 9755).", "single points in HSE06, DD-PBE0, HISS, with the search for lower states, in our DFT code, 6 runs (167 atoms): 40 to 47 s each on one H100.", "HSE06 saddle search and single point, in our DFT code, 3 runs (167 atoms): 28 to 38 s each on one H100.", "r²SCAN relaxation and single point, in our DFT code, 3 runs (167 atoms): 163 to 312 s each on 8 vCPUs (AMD EPYC, AMD EPYC 9755).", "HSE06 relaxation and single point, in our DFT code, 3 runs (167 atoms): 21 to 33 s each on one H100.", "the whole cell's rough r²SCAN force constants, by finite differences, in our DFT code, 6 runs (167 atoms): 178 to 226 s each on one H100.", "single points in r²SCAN, HSE06, DD-PBE0, HISS, with the search for lower states, in our DFT code, 4 runs (167 atoms): 39 to 60 s each on one H100."]}